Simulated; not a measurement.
{"reaction": "In(CH3)3 + CH3OH → In(CH3O)(CH3)2 + CH4", "what": "Protolysis in the gas: the CH3O of CH3OH takes the place of CH3 on In, and that leaves with its H.", "about": "One reaction of two uncharged molecules in the gas. The first is a precursor for atomic layer or chemical vapour deposition, a fragment of one or the product of its earlier exchanges, and the other a co-reactant, etchant, by-product or radical that it may meet. Such reactions run where doses overlap, and are only analogues of those on a surface. The reaction was listed by rule, so the same pair may react faster in another way, and its molecules may never have been made. Each is taken as a monomer, though some, such as BH3 and many of Al's, dimerise. Formulas show which atoms are joined, and no multiple bonds.", "method": {"program": "PySCF 2.15.1, in Gaussian basis sets with density fitting. Elements beyond Kr have scalar-relativistic core potentials, and lighter ones no relativity.", "search": "The learned potential OrbMol-v2 searched each molecule's shapes, conformers and spins. It sought the path from random guesses with the bonds half made, and by drawing the free molecules together, and followed each saddle down on both sides. Isomers of one complex are taken to interconvert freely.", "structures": "The lowest few forms of each molecule and the lowest path's saddles were relaxed in ωB97X-D3(BJ), in def2-TZVP with def2-SVP on C and H. So were that path's intermediates, and the reactants' complex and the deepest one where the potential binds them by over 34 kJ/mol, in one whole spin. That functional also gave the harmonic vibrations (by finite differences), the dipoles, the Mayer bond orders and the Hirshfeld charges, whose free atoms are spherical, spin-restricted Hartree–Fock ones.", "energies": "Single points on those structures in def2-TZVPD, with no counterpoise correction. ωB97M-V is the main method, and each molecule has the spin that is lowest in it. Open shells are unrestricted, and so is a singlet saddle, pair's complex or molecule with a partly filled d shell, where ωB97X-D3(BJ) finds that lower. Those states were tested for stability only in that functional, from which the others start. The d⁰ molecules of Cr, Ru and Os were tested too, unless a doubt says otherwise, but are taken as open shells only where all four functionals prefer that by 8 kJ/mol or more, since exact exchange favours it. Other singlet molecules are restricted and untested. r²SCAN has no exact exchange, and usually puts barriers too low. Spin–orbit coupling is left out, but for the levels of free O, OH and halogen atoms, which are from separate first-order PBE0 runs in our DFT code.", "CCSD(T)": "On restricted Hartree–Fock orbitals with a frozen core, in def2-TZVPP, plus MP2's change on going to def2-QZVPP. It isn't extrapolated to a complete basis. Transition metals' outer s and p shells, and the d shells of Ga to Br and In to I, are correlated in these valence bases with no counterpoise correction, which overbinds their saddles and complexes (by up to 26 kJ/mol, or 39%, in a few tests in MP2).", "thermal_terms": "Ideal gases at 1 bar, of rigid rotors with unscaled harmonic vibrations, each in one conformer. The entropy of modes under about 100 cm⁻¹ is damped by Grimme's formula. All the methods share these terms.", "rates": "Transition-state theory from the free reactants over each saddle, with Eckart's tunnelling. That is in series with their meeting, as hard spheres 5 Å across, and with the products' parting, by detailed balance with such a meeting (or for a single product, with its falling apart at kT/h). They're forward rates, in the limit of high pressure, with any complex in a steady state. An error of 10 kJ/mol changes one eightfold at 300 °C. The shared entropies' error can be tenfold too, and isn't in the spread."}, "known_errors": ["Against measurements on small molecules, ωB97M-V missed three of our five marks. Its reaction enthalpies are off by 7 kJ/mol on average (8%) in 27 cases with no transition metal, which passed, and by 20 (24%) in 14 with one, which missed. Its 16 rates of abstraction are off threefold on average, which passed. Its 12 other rates are off twentyfold, and their changes between like cases by 106%, which missed. The worst are its only two of transition metals: Ti(NMe2)4 with NH3 is ten million times too slow, for no known reason, and Fe(CO)4 with H2, which changes spin, 20,000 times too fast. Its 20 activation energies are off by 7 kJ/mol (42%), which missed. In that order CCSD(T), which lacks that Ti case, is off by 6%, 16%, elevenfold, eightfold and 21%. Four more cases have no calculated rate. Nearly all the rates are of silanes and germanes, and none is of Mo, W, Ru, Rh or Ir, nor of an exchange between centres, a silylation, an addition to an oxo or a transfer of O.", "In 47 random cases with a rate, most of them small, a separate search from other random starts gave one over ten times higher in 1 (2%), by 300,000 times, and over ten times lower in 2.", "DFT refines only the potential's lowest saddle for a stage, unless that fails. "], "molecules": {"In(CH3)3": {"spin": "singlet", "reacting_bonds": ["In–C 2.15 Å, order 1.03"], "charges_e": ["In +0.60"], "dipole_D": 0.01, "symmetry_number": 6}, "CH3OH": {"spin": "singlet", "reacting_bonds": ["H–O 0.96 Å, order 0.98"], "dipole_D": 1.78, "symmetry_number": 1}, "In(CH3O)(CH3)2": {"spin": "singlet", "reacting_bonds": ["In–O 2.00 Å, order 0.88"], "charges_e": ["In +0.66"], "dipole_D": 2.41, "symmetry_number": 1}, "CH4": {"spin": "singlet", "reacting_bonds": ["H–C 1.10 Å, order 1.00"], "dipole_D": 0.0, "symmetry_number": 12}}, "reaction_enthalpy_at_298_K_kJ_mol": {"ωB97M-V": -68.6, "PW6B95-D3(BJ)": -72.8, "PBE0-D3(BJ)": -66.5, "r²SCAN-D4": -78.9, "CCSD(T)": -71.7, "range": "12.4 kJ/mol, 17% of their mean size", "signs": "agree"}, "of_which_zero_point_kJ_mol": 0.3, "reaction_entropy_at_298_K_J_mol_K": -27.9, "ωB97M-V_reaction_free_energy_at_1_bar_kJ_mol": {"100 °C": -58.1, "200 °C": -55.1, "300 °C": -52.0, "400 °C": -48.8}, "paths": [{"whole_spin": "singlet", "tries": 192, "path": "The lowest found. A lower one may exist.", "stages": [{"saddle_between": "the reactants' complex and the products' complex, by descents on the potential, whose saddle is like this one", "imaginary_mode_cm-1": "1337i", "enthalpy_over_the_free_reactants_at_298_K_kJ_mol": {"ωB97M-V": 32.1, "PW6B95-D3(BJ)": 34.6, "PBE0-D3(BJ)": 25.4, "r²SCAN-D4": 11.0, "CCSD(T)": 27.0, "range": "23.6 kJ/mol, 91% of their mean size", "signs": "agree"}, "of_which_zero_point_kJ_mol": -5.0, "entropy_at_298_K_J_mol_K": -165.4, "parting": ["In–C 2.42 Å, order 0.53", "H–O 1.22 Å, order 0.46"], "forming": ["In–O 2.21 Å, order 0.40", "H–C 1.44 Å, order 0.47"], "charge_on_the_first_reactants_atoms_e": 0.11, "structure_Å": "In 0.00 0.00 0.00; C -1.80 -1.07 -0.38; H -2.67 -0.40 -0.26; H -1.80 -1.46 -1.41; H -1.93 -1.92 0.31; C 1.30 0.38 1.64; H 1.84 -0.54 1.94; H 0.75 0.75 2.51; H 2.04 1.14 1.34; C 1.41 -0.22 -1.95; H 1.52 -1.24 -1.52; H 1.08 -0.39 -2.99; H 2.44 0.20 -1.97; C -1.21 2.05 -2.05; H -2.09 2.28 -1.43; H -1.03 2.91 -2.72; H -1.44 1.17 -2.67; O -0.07 1.83 -1.23; H 0.65 0.97 -1.69"}], "lowest_complexes_found": [{"what": "the reactants' complex", "enthalpy_over_the_free_reactants_at_298_K_kJ_mol": {"ωB97M-V": -46.9, "PW6B95-D3(BJ)": -39.4, "PBE0-D3(BJ)": -41.3, "r²SCAN-D4": -46.9, "range": "7.5 kJ/mol, 17% of their mean size", "signs": "agree"}, "entropy_at_298_K_J_mol_K": -145.7, "parting": ["In–C 2.16 Å, order 1.03", "H–O 0.96 Å, order 0.96"], "forming": ["In–O 2.42 Å, order 0.18", "H–C 3.42 Å, order 0.00"], "charge_on_the_first_reactants_atoms_e": -0.19}]}], "rates": {"°C": [100, 200, 300, 400], "log10_rate_constant_cm3_per_molecule_and_s": {"ωB97M-V": [-19.0, -18.1, -17.5, -16.9], "PW6B95-D3(BJ)": [-19.4, -18.4, -17.7, -17.1], "PBE0-D3(BJ)": [-18.1, -17.4, -16.9, -16.4], "r²SCAN-D4": [-16.2, -15.8, -15.6, -15.3], "CCSD(T)": [-18.3, -17.6, -17.0, -16.6], "range": [3.2, 2.6, 2.1, 1.8]}, "ωB97M-V_log10_chance_per_collision": [-9.7, -8.8, -8.2, -7.7], "ωB97M-V_limited_at_300_°C_by": "a saddle", "ωB97M-V_tunnelling_factor_at_the_highest_saddle": [3.4, 2.1, 1.7, 1.4]}, "run_times": ["search over shapes, conformers and spins, with the learned potential OrbMol-v2, 4 runs (5 to 14 atoms): 9 to 39 s each on 4 vCPUs (AMD EPYC, Intel Xeon).", "ωB97X-D3(BJ) relaxations and vibrations, and single points in four functionals, in PySCF, 3 runs (5 to 13 atoms): 15 to 356 s each on 4 vCPUs (AMD EPYC).", "ωB97X-D3(BJ) relaxations and vibrations, and single points in four functionals, in PySCF (14 atoms): 366 s on 8 vCPUs (AMD EPYC).", "search for a reaction's path, with the learned potential OrbMol-v2, 2 runs (19 atoms): 697 to 975 s each on 16 vCPUs (AMD EPYC).", "ωB97X-D3(BJ) saddle search and vibrations, and single points in four functionals, in PySCF (19 atoms): 766 s on 8 vCPUs (AMD EPYC).", "ωB97X-D3(BJ) relaxation of a complex, its vibrations, and single points in four functionals, in PySCF (19 atoms): 710 s on 8 vCPUs (AMD EPYC).", "CCSD(T) in a triple-zeta basis, and MP2 in that and a quadruple-zeta one, in PySCF (19 atoms): 3,477 s on 32 vCPUs (AMD EPYC).", "CCSD(T) in a triple-zeta basis, and MP2 in that and a quadruple-zeta one, in PySCF (13 atoms): 517 s on 8 vCPUs (AMD EPYC).", "CCSD(T) in a triple-zeta basis, and MP2 in that and a quadruple-zeta one, in PySCF, 2 runs (5 to 6 atoms): 7 to 21 s each on 4 vCPUs (AMD EPYC).", "CCSD(T) in a triple-zeta basis, and MP2 in that and a quadruple-zeta one, in PySCF (14 atoms): 874 s on 16 vCPUs (AMD EPYC)."]}